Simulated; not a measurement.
{"formula": "GdAg3P2S8", "space_group": "C2/c", "property": "Bader charges", "method": {"name": "r²SCAN, with Bader's analysis of the density", "program": "our DFT code", "known_error": "In our tests on over 100 crystals, our DFT code's and VASP's mean charges of an element differed by 0.01 e in the median, and by about 0.3 e at most, in perchlorates, where our DFT code's match a calculation with all the electrons."}, "notes": ["Sites are numbered by element in the order of the structure's list, and are given only where an element's atoms differ by 0.05 e or more.", "A Bader charge is not an oxidation state: in a salt it's usually smaller, and in an alloy it also counts how the atoms share the space.", "Our own script averages the atoms' charges, and gives any maximum of the density on a bond between two like atoms of a non-metal or metalloid to those atoms.", "The remaining notes are on the crystal's structure and ground state.", "The gap in r²SCAN is typically 20 to 30% too narrow, by our tests.", "r²SCAN can choose the wrong magnetic order, or give one to a crystal that really has none."], "caution": "The crystal's structure or ground state is in some doubt; see the notes after the results.", "values": {"mean_charges_e": {"Ag": 0.48, "Gd": 1.95, "P": 1.55, "S": -0.81}, "charges_of_unlike_sites_e": {"Ag1": 0.43, "Ag2": 0.5, "S1": -0.86, "S2": -0.71, "S3": -0.83, "S4": -0.83}, "mean_basin_volumes_Å3": {"Ag": 20.3, "Gd": 16.6, "P": 10.2, "S": 27.0}}, "structure": {"cell": {"a": 17.014, "b": 9.308, "c": 9.483, "beta": 123.32}, "sites": [["Ag", "4e", 0, 0.0694, 0.25], ["Ag", "8f", 0.1506, 0.1133, 0.773], ["Gd", "4e", 0, 0.4656, 0.25], ["P", "8f", 0.0986, 0.2563, 0.0677], ["S", "8f", 0.0415, 0.3209, 0.5788], ["S", "8f", 0.1252, 0.0524, 0.0219], ["S", "8f", 0.136, 0.261, 0.312], ["S", "8f", 0.1691, 0.4047, 0.0205]], "relaxed_in": "r²SCAN", "starting_structure": "a guess, made by putting other elements into another crystal's structure, and relaxing or resizing it with learned potentials"}, "ground_state": {"method": "r²SCAN", "program": "our DFT code", "energy_above_hull_meV_per_atom": 0, "magnetic_order": "ferromagnetic", "kind_of_order_is_decided_in_this_method": false}, "notes_on_the_results": {"notes": ["The remaining notes are on the crystal's structure and ground state.", "The magnetic order is undecided, since the lowest states are too close to rank with confidence."]}, "run_times": {"this_property": ["Our DFT code, r²SCAN single point with Bader charges (28 atoms, 4×4×4 k-mesh, spin-polarised): 1.8 min on 16 vCPUs (Intel Xeon)."]}}